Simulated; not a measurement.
{"material": "P4/mmm SrNb₄O₆(001) on I4/mmm Sr₂ZnN₂(001)", "family": "metals on semiconductors and insulators", "design": {"substrate": "Sr2ZnN2", "film": "SrNb4O6", "fit": 1}, "method": "One abrupt interface between two stoichiometric slabs in vacuum, at 0 K, with the film strained to the substrate. Indices are on the axes of each space group's standard setting. Each crystal was relaxed beforehand in r²SCAN+rVV10 in VASP. The learned potential PET-MAD ranked its faces and endings, and with D3 chose the arrangement, and but for magnetic metals and some other magnets set the film's thinning and inner displacements and each slab's far face, which DFT holds as they are. r²SCAN+rVV10 in our DFT code (PAW, 480 eV, dipole correction) relaxed up to 6 Å on each side of the interface, and the same atoms of each slab alone, for up to three pairs of endings. The values are those of the pair with the highest work of separation less the cost of its two cuts, which is the potential's less what the bare slabs gain in DFT. Band edges are those of the unstrained bulk crystals in HSE06, plus any spin–orbit shift from r²SCAN in VASP, lined up by the atoms' potentials in each slab's middle, and followed to the interface along any field there.", "check_against_measurements": {"summary": "The barriers were compared with published measurements on 249 pairs, whatever face was measured and with a pair's two barriers related by its measured gap, and were 0.45 eV off for electrons and 0.53 for holes (root mean square), with the largest misses on wide gaps. Their differences between two substrates under one metal beat predicting none, though for electrons only narrowly without the gaps of over 5 eV, but those between two metals on one substrate didn't: they were 0.44 eV off against 0.38, though 70% of those measured at 0.2 eV or more had the right sign. The works were compared with those of 62 pairs, mostly from liquid drops on ceramics or glass and then raised by 28% (the median by which the solid metals' calculated surface energies exceed their liquids' measured surface tensions), and were 0.76 J/m² too high on average, most of all on nitrides, SiC and diamond, and their differences were worse than predicting none (1.04 against 0.54 J/m²). The dipole is unchecked. Where two metals' barriers were calculated to differ by 0.65 eV or more, the measured difference was typically a third of that, so a ranking of metals is the calculation's, and may not hold in real contacts. The 25 electron barriers that were calculated at 0.6 eV or less, with 1.5 eV or more for holes, were 0.5 eV too low on average. About a fifth of the library was added after this comparison: most of its magnets, ordered alloys and semimetals, every crystal of over 24 atoms, and those with Pr, Nd or a noble gas. Eleven electron barriers with those metals, seven of them Cr's, were then 0.77 eV off, or 0.43 without Cr on BN, which was 2.2 eV too low. Three more were stopped unfinished.", "properties": {"electron barrier": {"bar": "missed, with an error in a change of substrate of 0.63 eV, against a bar of 0.40 and 1.31 for predicting no change", "least_change_taken_as_resolved": "0.65 eV"}, "hole barrier": {"bar": "missed, with an error in a change of substrate of 0.80 eV, against a bar of 0.40 and 1.71 for predicting no change", "least_change_taken_as_resolved": "0.8 eV"}}, "failed": {"a barrier's change between two metals on one substrate": "an error of 0.44 eV, against a bar of 0.40 and 0.38 for predicting no change", "work of separation": "an error in a change of 1.04 J/m², against a bar of 0.45 and 0.54 for predicting no change"}}, "known_limit": "Against measurements of liquid metals on crystals with a gap, this method's works of separation did worse than predicting no change. They are those of ideal, clean faces, and can be many times the measured ones, above all on diamond, SiC and nitrides. Our DFT code often warns that a k-mesh, which is shifted off Γ, lacks the crystal's symmetry. For 107 bulk crystals with that warning, the HSE06 gaps were within 0.1 eV of VASP's. Its effect on the slabs is untested.", "warnings": ["Nothing tests how far the two crystals would react in time, or whether this interface could be grown. Other faces, endings or oxygen contents can give very different values."], "caution": "Some of these results are doubtful; see the notes after them.", "substrate": {"formula": "Sr2ZnN2", "space_group": "I4/mmm", "lattice_lengths_A": [3.841, 3.841, 12.784], "face": "(001)", "cells_in_the_ending": 1, "outer_planes_before_relaxing": "SrN, Zn at 2.0 Å", "on_the_relaxed_bare_face": "each element's outermost atom lies at a depth of 0.0 Å for Sr, 0.2 Å for N and 2.1 Å for Zn", "hse06_gap_eV": 1.62, "r2scan_rvv10_gap_without_spin_orbit_coupling_eV": 1.08, "spin_orbit_coupling_included": true, "bare_ionisation_energy_eV": 2.22, "bare_electron_affinity_eV": 0.6}, "film": {"formula": "SrNb4O6", "space_group": "P4/mmm", "lattice_lengths_A": [4.162, 4.162, 16.19], "face": "(001)", "cells_in_the_ending": 1, "outer_planes_before_relaxing": "NbO₂, Nb₂O at 2.2 Å", "on_the_relaxed_bare_face": "each element's outermost atom lies at a depth of 0.0 Å for O, 0.1 Å for Nb and 10.0 Å for Sr", "note": "The lattice lengths are the unstrained crystal's, and the bare levels the strained film's.", "bare_work_function_eV": 3.26}, "fit": "4 cells of SrNb₄O₆(001) on 5 of Sr₂ZnN₂(001), with [010] along [2-10], in 73.8 Å² and 188 atoms; the film is strained by +3.2% and +3.2% in the plane and −1.5% along its normal", "values": {"electron_barrier_eV": 0.18, "hole_barrier_eV": 1.44, "work_of_separation_J_per_m2": 1.36, "shortest_distance_across_A": 2.25, "interface_dipole_eV": 2.48}, "standard_errors": {"electron_barrier_eV": 0.07, "hole_barrier_eV": 0.07, "interface_dipole_eV": 0.07}, "definitions": {"electron_barrier_eV": "The substrate's conduction edge less the Fermi level.", "hole_barrier_eV": "The Fermi level less the substrate's valence edge.", "work_of_separation_J_per_m2": "The energy to part the interface into two relaxed slabs, with the film still strained.", "shortest_distance_across_A": "The shortest distance between an atom of the substrate and one of the film.", "interface_dipole_eV": "How far joining raises the film's levels against the substrate's, from where a common vacuum level puts them.", "standard_errors": "Rough allowances for tied endings, a field in a slab, charge in r²SCAN's bands or a semimetal's gap on the k-mesh. They aren't statistical, and leave out the method's own error."}, "search": ["the learned potential PET-MAD, with D3's dispersion, relaxed 32 placings of 2 pairs of endings, and has a work of separation of 1.56 J/m² for this one", "Sr₂ZnN₂ ends, before relaxing and in one cell of its face, in SrN, Zn at 2.0 Å", "SrNb₄O₆ ends, before relaxing and in one cell of its face, in NbO₂, Nb₂O at 2.2 Å"], "other_endings": ["in the same DFT with SrNb₄O₆ ending in SrO, NbO₂ at 2.0 Å, which ranks 0.61 J/m² behind: electron barrier 0.05 eV, hole barrier 1.57 eV, dipole +0.69 eV and work of separation 0.82 J/m², with a bare work function of 1.34 eV for SrNb₄O₆ and O–Sr nearest across (its joined cell's furthest atom, of Sr, moved 0.93 Å; less sure, for a field in a slab and states deep in a bare slab's gap)"], "bonding": "shortest distance across 2.25 Å (Nb–N, the film's atom first); contacts within 1.17 times their covalent radii and 0.7 Å of both atoms' shortest: Nb–N 5.4 per nm² at 2.25–2.27 Å, O–Sr 10.8 per nm² at 2.36–2.65 Å", "structure": {"cell_A": [[3.841, 7.682, 0.0], [-7.682, 3.841, 0.0], [0.0, 0.0, 53.76]], "symbols": "Sr N Zn N Sr Sr N Zn N Sr Sr N Zn N Sr Sr N Zn N Sr Sr N Zn N Sr Sr N Zn N Sr Sr N Zn N Sr Sr N Zn N Sr Sr N Zn N Sr Sr N Zn N Sr Sr N Zn N Sr Sr N Zn N Sr Sr N Zn N Sr Sr N Zn N Sr Sr N Zn N Sr Sr N Zn N Sr Sr N Zn N Sr Sr N Zn N Sr Sr N Zn N Sr Sr N Zn N Sr Sr O Nb O O O Sr O O Nb Nb Nb O Nb O O O Nb Nb Nb O O Sr O Nb O O O Sr O O Nb Nb Nb O Nb O O O Nb Nb Nb O O Sr O Nb O O O Sr O O Nb Nb Nb O Nb O O O Nb Nb Nb O O Sr O Nb O O O Sr O O Nb Nb Nb O Nb O O O Nb Nb Nb O O", "substrate_atoms": 100, "positions_from_the_learned_potential_A": [[0.01, 7.68, 7.14], [-1.92, 5.76, 7.43], [-1.92, 5.76, 9.25], [-1.92, 5.76, 11.08], [-0.0, 7.68, 11.26], [-1.92, 5.76, 13.6], [-0.0, 7.68, 13.8], [-0.0, 7.68, 15.63], [-0.0, 7.68, 17.45], [-1.92, 5.76, 17.65], [-0.0, 7.68, 19.99], [-1.92, 5.76, 20.19], [-1.92, 5.76, 22.02], [-1.92, 5.76, 23.84], [-0.0, 7.68, 24.04], [-1.88, 5.77, 26.35], [0.01, 7.71, 26.66], [-3.45, 3.87, 28.6], [-3.23, 4.26, 30.44], [-1.68, 6.24, 30.15], [-3.84, 3.84, 7.14], [-1.92, 9.6, 7.43], [-1.92, 9.6, 9.25], [-1.92, 9.6, 11.08], [-3.85, 3.84, 11.26], [-1.92, 9.6, 13.6], [-3.84, 3.84, 13.8], [-3.84, 3.84, 15.63], [-3.84, 3.84, 17.45], [-1.92, 9.6, 17.65], [-3.84, 3.84, 19.99], [-1.92, 9.6, 20.19], [-1.92, 9.6, 22.02], [-1.92, 9.6, 23.84], [-3.84, 3.84, 24.04], [-1.93, 9.63, 26.37], [-3.82, 3.84, 26.82], [-3.83, 7.67, 28.12], [-3.82, 7.66, 29.88], [-2.33, 9.7, 30.14], [-3.84, 7.68, 7.14], [-5.76, 5.76, 7.43], [-5.76, 5.76, 9.25], [-5.76, 5.76, 11.08], [-3.85, 7.68, 11.26], [-5.76, 5.76, 13.6], [-3.84, 7.68, 13.8], [-3.84, 7.68, 15.63], [-3.84, 7.68, 17.45], [-5.76, 5.76, 17.65], [-3.84, 7.68, 19.99], [-5.76, 5.76, 20.19], [-5.76, 5.76, 22.02], [-5.76, 5.76, 23.84], [-3.84, 7.68, 24.04], [-5.75, 5.74, 26.37], [-3.85, 7.69, 26.35], [3.46, 7.64, 28.6], [3.24, 7.24, 30.44], [-5.33, 5.63, 30.14], [-7.68, 3.84, 7.14], [1.92, 5.76, 7.43], [1.92, 5.76, 9.25], [1.92, 5.76, 11.08], [3.84, 7.68, 11.26], [1.92, 5.76, 13.6], [3.84, 7.68, 13.8], [3.84, 7.68, 15.63], [3.84, 7.68, 17.45], [1.92, 5.76, 17.65], [3.84, 7.68, 19.99], [1.92, 5.76, 20.19], [1.92, 5.76, 22.02], [1.92, 5.76, 23.84], [3.84, 7.68, 24.04], [1.88, 5.75, 26.36], [3.81, 7.69, 26.82], [-0.0, 3.46, 28.46], [0.31, 3.21, 30.26], [1.74, 5.22, 30.14], [0.01, 3.84, 7.14], [-1.92, 1.92, 7.43], [-1.92, 1.92, 9.25], [-1.92, 1.92, 11.08], [-0.0, 3.84, 11.26], [-1.92, 1.92, 13.6], [-0.0, 3.84, 13.8], [-0.0, 3.84, 15.63], [-0.0, 3.84, 17.45], [-1.92, 1.92, 17.65], [-0.0, 3.84, 19.99], [-1.92, 1.92, 20.19], [-1.92, 1.92, 22.02], [-1.92, 1.92, 23.84], [-0.0, 3.84, 24.04], [-1.92, 1.92, 26.38], [-0.01, 3.82, 26.67], [0.01, 8.05, 28.46], [-0.3, 8.3, 30.26], [-1.92, 1.91, 30.92], [-3.68, 7.98, 46.25], [-1.08, 8.42, 46.62], [-0.88, 8.79, 44.74], [-2.79, 9.78, 44.76], [-1.9, 6.75, 44.71], [-1.0, 8.58, 42.83], [-3.78, 7.72, 42.56], [-2.87, 9.59, 40.94], [-1.91, 6.71, 40.94], [-0.95, 8.63, 40.74], [-2.86, 9.59, 38.83], [-1.91, 6.72, 38.83], [-3.83, 7.67, 38.77], [-0.98, 8.62, 36.62], [-2.88, 9.59, 36.7], [-1.93, 6.71, 36.71], [-3.83, 7.67, 34.59], [-2.75, 9.53, 34.54], [-1.87, 6.79, 34.56], [-0.79, 8.48, 32.57], [-2.76, 9.61, 32.48], [-1.89, 6.58, 32.51], [-5.6, 4.14, 46.25], [-3.0, 4.58, 46.62], [-2.8, 4.95, 44.74], [-4.72, 5.94, 44.76], [-3.82, 2.91, 44.71], [-2.92, 4.74, 42.83], [-5.7, 3.88, 42.56], [-4.79, 5.75, 40.94], [-3.83, 2.87, 40.94], [-2.87, 4.79, 40.74], [-4.78, 5.75, 38.83], [-3.83, 2.88, 38.83], [-5.75, 3.83, 38.77], [-2.88, 4.8, 36.8], [-4.78, 5.76, 36.7], [-3.85, 2.87, 36.74], [-5.75, 3.83, 34.64], [-4.91, 5.82, 34.54], [-3.89, 2.75, 34.63], [-3.06, 4.62, 32.4], [-4.91, 5.73, 32.48], [-3.8, 2.7, 32.57], [0.16, 6.06, 46.25], [2.76, 6.5, 46.62], [2.96, 6.87, 44.74], [1.05, 7.86, 44.76], [1.94, 4.83, 44.71], [2.84, 6.66, 42.83], [0.06, 5.8, 42.56], [0.97, 7.67, 40.94], [1.94, 4.79, 40.94], [2.89, 6.71, 40.74], [0.98, 7.67, 38.83], [1.93, 4.8, 38.83], [0.01, 5.75, 38.77], [2.91, 6.7, 36.8], [0.96, 7.66, 36.75], [1.94, 4.79, 36.71], [0.01, 5.75, 34.7], [0.89, 7.7, 34.65], [1.89, 4.71, 34.56], [3.07, 6.89, 32.4], [1.15, 7.68, 32.6], [1.91, 4.92, 32.51], [-1.76, 2.22, 46.25], [0.84, 2.65, 46.62], [1.04, 3.03, 44.74], [-0.87, 4.02, 44.76], [0.02, 0.99, 44.71], [0.92, 2.82, 42.83], [-1.86, 1.96, 42.56], [-0.95, 3.83, 40.94], [0.02, 0.95, 40.94], [0.97, 2.87, 40.74], [-0.94, 3.83, 38.83], [0.01, 0.96, 38.83], [-1.91, 1.91, 38.77], [1.0, 2.88, 36.62], [-0.95, 3.84, 36.75], [0.02, 0.95, 36.74], [-1.91, 1.91, 34.72], [-0.87, 3.8, 34.65], [0.07, 1.07, 34.62], [0.81, 3.03, 32.57], [-1.13, 3.82, 32.6], [-0.03, 1.12, 32.57]], "relaxed_positions_A": [[0.01, 7.68, 7.14], [-1.92, 5.76, 7.43], [-1.92, 5.76, 9.25], [-1.92, 5.76, 11.08], [-0.0, 7.68, 11.26], [-1.92, 5.76, 13.6], [0.0, 7.68, 13.8], [0.0, 7.68, 15.63], [0.0, 7.68, 17.45], [-1.92, 5.76, 17.65], [0.0, 7.68, 19.99], [-1.92, 5.76, 20.19], [-1.92, 5.76, 22.02], [-1.92, 5.76, 23.84], [0.0, 7.68, 24.04], [-1.89, 5.77, 26.38], [0.01, 7.7, 26.71], [-3.51, 3.83, 28.52], [-3.31, 4.17, 30.31], [-1.76, 6.15, 30.17], [-3.84, 3.84, 7.14], [-1.92, 9.6, 7.43], [-1.92, 9.6, 9.25], [-1.92, 9.6, 11.08], [-3.85, 3.84, 11.26], [-1.92, 9.6, 13.6], [-3.84, 3.84, 13.8], [-3.84, 3.84, 15.63], [-3.84, 3.84, 17.45], [-1.92, 9.6, 17.65], [-3.84, 3.84, 19.99], [-1.92, 9.6, 20.19], [-1.92, 9.6, 22.02], [-1.92, 9.6, 23.84], [-3.84, 3.84, 24.04], [-1.93, 9.63, 26.38], [-3.82, 3.83, 26.7], [-3.84, 7.67, 28.13], [-3.83, 7.66, 29.89], [-2.33, 9.73, 30.17], [-3.84, 7.68, 7.14], [-5.76, 5.76, 7.43], [-5.76, 5.76, 9.25], [-5.76, 5.76, 11.08], [-3.85, 7.68, 11.26], [-5.76, 5.76, 13.6], [-3.84, 7.68, 13.8], [-3.84, 7.68, 15.63], [-3.84, 7.68, 17.45], [-5.76, 5.76, 17.65], [-3.84, 7.68, 19.99], [-5.76, 5.76, 20.19], [-5.76, 5.76, 22.02], [-5.76, 5.76, 23.84], [-3.84, 7.68, 24.04], [-5.75, 5.73, 26.38], [-3.84, 7.68, 26.36], [3.52, 7.68, 28.51], [3.32, 7.32, 30.31], [-5.35, 5.6, 30.17], [-7.68, 3.84, 7.14], [1.92, 5.76, 7.43], [1.92, 5.76, 9.25], [1.92, 5.76, 11.08], [3.84, 7.68, 11.26], [1.92, 5.76, 13.6], [3.84, 7.68, 13.8], [3.84, 7.68, 15.63], [3.84, 7.68, 17.45], [1.92, 5.76, 17.65], [3.84, 7.68, 19.99], [1.92, 5.76, 20.19], [1.92, 5.76, 22.02], [1.92, 5.76, 23.84], [3.84, 7.68, 24.04], [1.89, 5.75, 26.38], [3.82, 7.69, 26.7], [0.0, 3.51, 28.52], [0.35, 3.3, 30.32], [1.79, 5.34, 30.17], [0.01, 3.84, 7.14], [-1.92, 1.92, 7.43], [-1.92, 1.92, 9.25], [-1.92, 1.92, 11.08], [-0.0, 3.84, 11.26], [-1.92, 1.92, 13.6], [0.0, 3.84, 13.8], [0.0, 3.84, 15.63], [0.0, 3.84, 17.45], [-1.92, 1.92, 17.65], [0.0, 3.84, 19.99], [-1.92, 1.92, 20.19], [-1.92, 1.92, 22.02], [-1.92, 1.92, 23.84], [0.0, 3.84, 24.04], [-1.92, 1.92, 26.39], [-0.01, 3.82, 26.71], [0.0, 8.0, 28.52], [-0.34, 8.2, 30.32], [-1.92, 1.91, 30.89], [-3.69, 7.98, 46.18], [-1.09, 8.41, 46.55], [-0.89, 8.78, 44.67], [-2.8, 9.77, 44.69], [-1.91, 6.74, 44.64], [-1.01, 8.58, 42.76], [-3.79, 7.72, 42.49], [-2.88, 9.59, 40.87], [-1.91, 6.7, 40.87], [-0.96, 8.63, 40.67], [-2.87, 9.58, 38.77], [-1.92, 6.71, 38.77], [-3.84, 7.67, 38.7], [-0.97, 8.6, 36.66], [-2.87, 9.58, 36.66], [-1.93, 6.69, 36.66], [-3.84, 7.67, 34.57], [-2.86, 9.58, 34.52], [-1.92, 6.69, 34.52], [-0.79, 8.43, 32.51], [-2.75, 9.59, 32.49], [-1.91, 6.58, 32.49], [-5.61, 4.14, 46.18], [-3.01, 4.57, 46.55], [-2.81, 4.94, 44.67], [-4.72, 5.93, 44.69], [-3.83, 2.9, 44.64], [-2.93, 4.74, 42.76], [-5.71, 3.88, 42.49], [-4.8, 5.74, 40.87], [-3.83, 2.86, 40.87], [-2.88, 4.78, 40.67], [-4.79, 5.74, 38.77], [-3.84, 2.87, 38.77], [-5.76, 3.82, 38.7], [-2.9, 4.79, 36.66], [-4.81, 5.76, 36.66], [-3.84, 2.85, 36.69], [-5.76, 3.83, 34.62], [-4.81, 5.76, 34.52], [-3.85, 2.85, 34.58], [-3.07, 4.62, 32.52], [-4.92, 5.75, 32.49], [-3.82, 2.69, 32.56], [0.15, 6.06, 46.18], [2.75, 6.49, 46.55], [2.96, 6.86, 44.67], [1.04, 7.85, 44.69], [1.93, 4.82, 44.64], [2.84, 6.66, 42.76], [0.05, 5.8, 42.49], [0.97, 7.67, 40.87], [1.93, 4.78, 40.87], [2.89, 6.7, 40.67], [0.97, 7.66, 38.77], [1.92, 4.79, 38.77], [0.0, 5.74, 38.7], [2.91, 6.69, 36.66], [0.97, 7.66, 36.69], [1.94, 4.79, 36.66], [0.0, 5.75, 34.63], [0.98, 7.65, 34.59], [1.93, 4.8, 34.52], [3.08, 6.87, 32.52], [1.15, 7.68, 32.56], [1.92, 4.91, 32.49], [-1.77, 2.22, 46.18], [0.83, 2.65, 46.55], [1.03, 3.02, 44.67], [-0.88, 4.01, 44.69], [0.01, 0.98, 44.64], [0.91, 2.81, 42.76], [-1.87, 1.96, 42.49], [-0.96, 3.82, 40.87], [0.01, 0.94, 40.87], [0.97, 2.86, 40.67], [-0.95, 3.82, 38.77], [0.0, 0.95, 38.77], [-1.92, 1.9, 38.7], [0.98, 2.89, 36.66], [-0.96, 3.83, 36.69], [0.01, 0.95, 36.69], [-1.92, 1.9, 34.65], [-0.97, 3.84, 34.59], [0.02, 0.96, 34.58], [0.8, 3.07, 32.51], [-1.14, 3.81, 32.56], [-0.01, 1.13, 32.56]], "largest_force_eV_per_A": 0.212}, "notes_on_the_results": {"warnings": ["The slab of Sr₂ZnN₂ carries a field, by which its levels are put 0.49 eV lower at the interface than in its middle. The values are less sure for that.", "Alone, the slab of Sr₂ZnN₂ has states deep in its gap, as a face that isn't fully reconstructed does. Its bare levels, the dipole and the work may therefore be far from a real surface's, and so may the line-up where the crystals hardly bond.", "Relaxation hadn't settled in the joined cell (0.21 eV/Å)."]}, "run_times": ["structure search with the learned potential PET-MAD and D3 (188 atoms): 434 s on 16 vCPUs (AMD EPYC).", "r²SCAN+rVV10 potentials and edges of a bulk crystal in our DFT code (5 atoms): 4 s on 16 vCPUs (AMD EPYC).", "HSE06 band edges of a bulk crystal in our DFT code (5 atoms): 6 s on 16 vCPUs (AMD EPYC).", "r²SCAN+rVV10 relaxation of a slab in our DFT code, 6 runs (188 atoms): 2,667 to 10,232 s each on 16 vCPUs (Intel Xeon).", "r²SCAN+rVV10 single point of a slab in our DFT code, 2 runs (188 atoms): 1,066 to 1,530 s each on 60 vCPUs (AMD EPYC, Intel Xeon).", "r²SCAN+rVV10 relaxation of a slab in our DFT code, 3 runs (88 to 100 atoms): 51 to 248 s each on 16 vCPUs (Intel Xeon).", "r²SCAN+rVV10 single point of a slab in our DFT code, 3 runs (88 to 100 atoms): 76 to 178 s each on 16 vCPUs (Intel Xeon)."]}